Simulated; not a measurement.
{"formula": "Ir8Pd", "space_group": "I4/mmm", "property": "orbital make-up of the electronic states", "method": {"name": "r²SCAN, with Löwdin's projections of the states", "program": "our DFT code", "known_error": "In our tests on 61 crystals, our DFT code and VASP agreed within 0.05 eV on a centre and 1 point on a share nine times in ten, but another choice of orbitals often changes a share by 10 to 60% of itself, and typically moves a centre by 0.1 eV, or by 0.3 for an early metal's d and 0.7 for a metal's p."}, "notes": ["Our DFT code projects the states on free atoms' orbitals, made orthogonal by Löwdin's method, and our own script averages over energy, so counts and shares are approximate.", "A shell's centre is the mean energy of the middle 80% of its filled states, over all its element's atoms, and its marks are the means around their 10% and 90% points. Its count includes its share of the bonds, so a formally empty shell has one too.", "Energies are from the Fermi level, and states are counted down to −12 eV. A shell may have gaps between its marks, so its centre is a mean and needn't be a level. Weight in a distant band can pull a mark far out, and the centre too.", "Densities of states are of both spins, and are converged to about 5%, except beside narrow peaks and in dips. Those at the Fermi level are averaged over about 0.1 eV, so beside a steep edge they take in its tail.", "The rest of the states lies in shells that aren't named, such as most elements' outer s, or in no orbital, as between the atoms. Most metals' empty p shells aren't projected on, so their neighbours' counts and shares take in part of that weight.", "These states are calculated without spin–orbit coupling, which would split Ir 5d."], "structure": {"cell": {"a": 8.172, "c": 3.846}, "sites": [["Pd", "2a", 0, 0, 0], ["Ir", "8h", 0.3297, 0.3297, 0], ["Ir", "8i", 0.3358, 0, 0]], "relaxed_in": "r²SCAN", "starting_structure": "a guess, made by putting other elements into a known structure and scaling its cell"}, "values": {"filled_shells": {"Pd 4d": {"electrons_per_atom": 9.1, "centre_eV": -3.92, "lower_mark_eV": -6.5, "upper_mark_eV": -1.4}, "Ir 5d": {"electrons_per_atom": 7.8, "centre_eV": -3.95, "lower_mark_eV": -7.0, "upper_mark_eV": -1.0}}, "states_at_the_fermi_level_per_eV_per_atom": 1.03, "mean_states_per_eV_per_atom_in_ranges_from_the_fermi_level": {"−1.5 to 0 eV": 0.87, "−0.3 to 0 eV": 0.88, "0 to 0.3 eV": 1.1, "0 to 1.5 eV": 1.04}, "shares_at_the_fermi_level_percent": {"Ir 5d": 90, "Pd 4d": 6, "the rest": 5}, "states_at_the_fermi_level_per_eV_per_atom_of_its_element": {"Pd 4d": 0.51, "Ir 5d": 1.03}}, "ground_state": {"method": "r²SCAN", "program": "our DFT code", "energy_above_hull_meV_per_atom": 51, "magnetic_order": "none"}, "notes_on_the_results": {"notes": ["Within 1.5 eV of the Fermi level the density of states, per eV and atom and averaged over about 0.1 eV, is highest (1.59) at +0.55 eV. It stays above half of that from −0.23 to +1.03 eV. Within 1.5 eV of the Fermi level it is lowest (0.39) at the upper end of that range."]}, "run_times": {"this_property": ["Our DFT code, r²SCAN single point with density of states (9 atoms, 10×10×10 k-mesh, 19×19×19 k-mesh for the density of states): 36 s on 16 vCPUs (AMD EPYC)."]}}